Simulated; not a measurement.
{"formula": "Ba4Hf3TiO12", "space_group": "Amm2", "property": "surface energy and band edges", "of": {"face": "(0 1 1)", "terminations": ["Ba4O3, with O at 0.11 Å beneath it as cut", "Hf3O8, with Ti at 0.15 Å beneath it as cut"]}, "method": {"name": "r²SCAN on a slab", "program": "dft"}, "notes": ["The cut breaks 23.4 Ba–O (2.83 to 2.95 Å), 4.4 Hf–O (2.08 to 2.09 Å) and 1.5 Ti–O (2.34 Å) bonds per nm², for the two new faces together.", "The slab's two sides differ, so its energy and stress are their means, and any pair of numbers is in the order of the terminations.", "The slab is bare and stoichiometric. A learned potential (PET-OMat) chose its cut.", "The values leave out spin–orbit coupling.", "The remaining notes are on the crystal's structure and ground state.", "In a wide-gap oxide of Ti, V, Nb, Ta, Mo or W, the gap in r²SCAN is typically 0 to 15% below the measured edge of absorption, by our tests."], "caution": "Some of these results are doubtful; see the notes after them.", "structure": {"cell": {"a": 16.438, "b": 5.881, "c": 5.898}, "sites": [["Ba", "4c", 0.1272, 0, 0], ["Ba", "4c", 0.3808, 0, 0.0103], ["Hf", "2a", 0, 0, 0.4995], ["Hf", "4c", 0.2543, 0, 0.501], ["Ti", "2b", 0.5, 0, 0.5349], ["O", "4c", 0.1273, 0, 0.4989], ["O", "4c", 0.3822, 0, 0.4903], ["O", "4d", 0, 0.2501, 0.2495], ["O", "4e", 0.5, 0.2382, 0.7372], ["O", "8f", 0.2539, 0.2497, 0.7497]], "relaxed_in": "r²SCAN", "starting_structure": "a guess, made by putting other elements into another crystal's structure, and relaxing or resizing it with learned potentials", "slab": {"atoms": 100, "thickness_A": 20.8, "surface_cell": {"a": 4.16, "b": 16.44, "gamma": 90.0}}}, "values": {"mean_surface_energy_J_per_m2": null, "ionisation_energy_eV": null, "electron_affinity_eV": null}, "ground_state": {"method": "r²SCAN", "program": "dft", "energy_above_hull_meV_per_atom": 2, "magnetic_order": "none"}, "notes_on_the_results": {"notes": ["Those differ slightly, which adds to the error of any difference between the runs, and can by itself fail a check.", "As cut, the slab has an electric field inside, from a polar cut or from charge that passes between its sides, and it wasn't relaxed. Another termination of this face needn't have one. Such a field tilts a slab's levels, and makes its energy depend on its thickness. So its figures are unreliable, and none is given as a value."], "on_the_method": {"known_error": "None applies, since it gives no value."}}, "run_times": {"this_property": ["The learned potential PET-OMat, first guess at the structure, which DFT may not use (20 atoms): 7 s on 4 vCPUs (AMD EPYC).", "The learned potential PET-OMat, screening and relaxations of candidate slabs, 4 runs (at most 128 atoms): from 78 s (1 face) to 8.5 min (14 faces) on 16 vCPUs, summing to 15 min.", "r²SCAN single point, 22 runs: from 16 s (40 atoms, 25 k-points, cell with vacuum) to 19 min (100 atoms, 52 k-points, cell with vacuum) on 16 vCPUs, summing to 1.9 h.", "r²SCAN single point, 8 runs (20 atoms): from 18 s (9 k-points, cell with vacuum) to 89 s (60 k-points) on 4 vCPUs (Intel Xeon), summing to 7.5 min.", "r²SCAN single point, 2 runs (200 atoms, 28 k-points, cell with vacuum): 22 to 23 min each on 32 vCPUs (Intel Xeon).", "r²SCAN relaxation in a fixed cell, 6 runs (cell with vacuum): from 15 s (20 atoms, 16 k-points, 7 steps) to 3.4 min (100 atoms, 4 k-points, 8 steps) on 16 vCPUs (Intel Xeon), summing to 5.8 min.", "r²SCAN single point with band energies, 3 runs (cell with vacuum): from 60 s (40 atoms, 25 k-points, bands at 34 k-points) to 7.5 min (100 atoms, 10 k-points, bands at 26 k-points) on 16 vCPUs (Intel Xeon), summing to 10 min.", "r²SCAN single point with band energies (20 atoms, 32 k-points, bands at 1 k-point): 36 s on 4 vCPUs (Intel Xeon).", "HSE06 single point with band energies (20 atoms, 32 k-points, bands at 1 k-point): 16 s on 16 vCPUs (AMD EPYC).", "HSE06 single point, 3 runs (cell with vacuum): from 29 s (20 atoms, 9 k-points) to 2.7 min (60 atoms, 3 k-points) on 16 vCPUs, summing to 3.7 min.", "r²SCAN single point, 2 runs (100 atoms, cell with vacuum): 11 min (10 k-points) and 39 min (52 k-points) on 16 vCPUs (Intel Xeon).", "Together these used 77 vCPU-hours.", "These runs were for 9 cuts of its faces together."]}}